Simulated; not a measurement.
{"property": "nucleation of a metal on a surface: a small cluster, flat against heaped", "metal": "Mo", "atoms": 2, "substrate": "Mo(110)", "series": ["Mo clusters on Mo(110), by the number of atoms", "Clusters of 2 atoms on Mo(110), by the metal", "Clusters of 2 Mo atoms, by the substrate"], "slab": "The slab was cut from the bulk crystal, and its lowest 48 atoms are held. Its cell has 96 atoms.", "method": "Plane-wave PAW DFT, with a dipole correction, a 3×3 k-mesh and 0.15 eV of Gaussian smearing, from which the energies are extrapolated to none. r²SCAN+rVV10 (cutoff 450 eV) chose the structures. RPBE (420 eV) and PBEsol (420 eV) relaxed those again wherever they give a value, with no wider search. Each of these has its own lattice constant. In the DFT code each final energy had a search for lower electronic states with collinear spins, which doesn't try every magnetic order. There is no spin–orbit, zero-point or thermal term, and no vibrations were calculated. The free atom is in each method's lowest state, which needn't be the real atom's.", "search": "The learned potentials PET-MAD-S v1.6.0 and PET-OMat-S v1.0.0 (with D3) relaxed 200 random, grown and altered starts, and any that split or came within 4.3 Å of its periodic image was dropped. r²SCAN+rVV10 at 450 eV on a 2×2 k-mesh shifted off Γ began to relax 3 of their low structures, and went on with 1, of which 1 had the full settings. A potential also chose some of the relaxations' steps, but every structure here ends on DFT's own forces (at most 0.06 eV/Å, or 0.08 in the other relaxed methods).", "definitions": "A cluster is heaped if an atom sits on top of others, or stands over 1.2 Å above one and clearly further from the slab, so an upright one counts. Any other is called flat, and can be tilted, puckered or even three-dimensional. Either may be a saddle. One under which a bond of the slab has parted counts apart, as reacted. Reactions, alloying and defects weren't searched for. But for their difference, the energies are of the lower of flat and heaped, and a positive binding is a gain.", "known_errors": "This method missed our own marks against measurements. In r²SCAN+rVV10, dimers' binding on metals had a median error of 47% (0.09 eV; always guessing the measured median gives 34%), too strong in 6 of 14, with the right sign in 10 of 11 changes over 0.1 eV. Lone atoms' binding, nearly all on metals, had a median error of 26% (0.53 eV; always guessing the measured median gives 15%), too strong in 21 of 26, with the right sign in 48 of 62 changes over 0.1 eV. Whether the flat cluster of six is the lower gave the observed wetting in 50 of 59 pairs, and wrongly said 'wets' in 9 and 'does not wet' in 0, while guessing that metals alone are wetted gets 50. No nitride, silica or passivated face was among these. A search of twice the effort from another seed, on 25 random pairs of this sort, ended over 0.1 eV lower for 8 of 129 structures and as much higher for 1 (by at most 1.2 eV, or 11% of that one's binding against free atoms). It found 6 forms that the first hadn't, and missed 3. With a denser mesh (and a metal one layer thicker) or a wider sheet, the binding per atom of 12 clusters of four against free atoms moved by at most 0.09 eV (2%). Heaped less flat moved by at most 0.11 eV (10% of its mean size), but for one case whose new search missed the lowest heap, by 2.0 eV.", "energies_eV": {"binding per atom, against lone adatoms": {"r²SCAN+rVV10": 0.19, "RPBE": 0.18, "PBEsol": 0.23}, "binding of the last atom, against a lone adatom": {"r²SCAN+rVV10": 0.38, "RPBE": 0.36, "PBEsol": 0.47}, "energy per atom over the bulk metal": {"r²SCAN+rVV10": 0.94, "RPBE": 0.76, "PBEsol": 0.96}, "binding per atom, against free atoms": {"r²SCAN+rVV10": 5.04, "RPBE": 4.89, "PBEsol": 6.16}}, "agreement_on_the_sign": {"binding per atom, against lone adatoms": "all 3 methods agree"}, "forms_not_found": {"heaped": "The potentials' search gave no heaped structure, so DFT tried none."}, "structures_in_r²SCAN+rVV10": {"surface_cell_ang": [[10.89, -7.7], [7.26, 10.27]], "flat": {"shape": "a line", "raised_atoms": 0, "distances_between_neighbours_ang": [2.43], "each_atom's_nearest_in_the_slab_ang": ["Mo 2.40, Mo 2.51", "Mo 2.40, Mo 2.51"], "heights_over_the_clean_slab's_highest_atom_but_H_ang": [1.96, 1.96], "largest_move_of_a_slab_atom_but_H_ang": 0.11, "bader_charge_e": -0.2, "atoms'_Hirshfeld_moments_muB": [0.0, 0.0], "moment_of_the_cell_muB": 0.0, "work_function_eV": 4.29, "binding_within_the_cluster_lifted_off_and_frozen_eV": 1.89, "binding_of_that_frozen_cluster_to_the_slab_eV": 8.19, "distance_to_its_periodic_image_ang": 11.4, "atoms_from_its_middle_ang": ["Mo -1.21 0.06 0.00", "Mo 1.21 -0.06 0.00"], "nearest_slab_atoms_ang": ["Mo -0.47 1.35 -1.88", "Mo 0.47 -1.35 -1.88", "Mo -2.21 -1.25 -1.90", "Mo 2.21 1.25 -1.90", "Mo -3.20 1.30 -1.90", "Mo 3.20 -1.30 -1.90"]}}, "lone_adatom": {"binding_against_the_free_atom_eV": {"r²SCAN+rVV10": 4.85, "RPBE": 4.71, "PBEsol": 5.93}, "in_r²SCAN+rVV10": {"each_atom's_nearest_in_the_slab_ang": ["Mo 2.39, Mo 2.39"], "heights_over_the_clean_slab's_highest_atom_but_H_ang": [1.81], "largest_move_of_a_slab_atom_but_H_ang": 0.11, "bader_charge_e": -0.11, "atoms'_Hirshfeld_moments_muB": [0.0], "moment_of_the_cell_muB": 0.0, "work_function_eV": 4.47}}, "free_atom's_unpaired_electrons": {"r²SCAN+rVV10": 6.0, "RPBE": 6.0, "PBEsol": 6.0}, "bulk_metal_cohesive_energy_eV": {"r²SCAN+rVV10": 5.99, "RPBE": 5.65, "PBEsol": 7.12}, "clean_slab_in_r²SCAN+rVV10": {"work_function_eV": 4.75}, "run_times": ["search for a cluster's structures on the learned potential PET-MAD-S v1.6.0, 2 runs (97 to 98 atoms): 171 to 451 s each on 8 vCPUs (AMD EPYC).", "search for a cluster's structures on the learned potential PET-OMat-S v1.0.0, 2 runs (97 to 98 atoms): 148 to 387 s each on 8 vCPUs (AMD EPYC).", "r²SCAN+rVV10 points of a first look at a cluster (first steps chosen on PET-MAD-S v1.6.0, corrected to them), in the DFT code, 3 runs (97 to 98 atoms): 270 to 336 s each on 16 vCPUs (AMD EPYC).", "r²SCAN+rVV10 points of a first look at a cluster (first steps chosen on PET-OMat-S v1.0.0, corrected to them), in the DFT code, 2 runs (97 to 98 atoms): 368 to 428 s each on 16 vCPUs (AMD EPYC, Intel Xeon).", "r²SCAN+rVV10 points that relax a cluster, with the search for lower states (first steps chosen on PET-OMat-S v1.0.0, corrected to them), in the DFT code, 2 runs (97 to 98 atoms): 513 to 957 s each on 32 vCPUs (AMD EPYC, Intel Xeon).", "RPBE points that relax a cluster, with the search for lower states (first steps chosen on PET-OMat-S v1.0.0, corrected to them), in the DFT code, 2 runs (97 to 98 atoms): 324 to 676 s each on 32 vCPUs (AMD EPYC, Intel Xeon).", "PBEsol points that relax a cluster, with the search for lower states (first steps chosen on PET-OMat-S v1.0.0, corrected to them), in the DFT code, 2 runs (97 to 98 atoms): 292 to 937 s each on 32 vCPUs (AMD EPYC, Intel Xeon).", "r²SCAN+rVV10 single points of a cluster lifted off its slab, with the search for lower states, in the DFT code (2 atoms): 73 s on 8 vCPUs (AMD EPYC).", "r²SCAN+rVV10 relaxation of a bulk metal in the DFT code (1 atoms): 9 s on 8 vCPUs (AMD EPYC).", "r²SCAN+rVV10 relaxation of a clean slab (96 atoms): 973 s on 16 vCPUs (AMD EPYC).", "test of whether clusters break a slab's bonds, on the learned potential PET-MAD-S v1.6.0 (100 atoms): 228 s on 4 vCPUs (AMD EPYC).", "test of whether clusters break a slab's bonds, on the learned potential PET-OMat-S v1.0.0 (100 atoms): 161 s on 4 vCPUs (AMD EPYC).", "RPBE relaxation of a bulk metal in the DFT code (1 atoms): 7 s on 8 vCPUs (AMD EPYC).", "RPBE relaxation of a clean slab, 2 runs (96 atoms): 52 to 406 s each on 16 vCPUs (AMD EPYC).", "PBEsol relaxation of a bulk metal in the DFT code (1 atoms): 7 s on 8 vCPUs (AMD EPYC).", "PBEsol relaxation of a clean slab, 2 runs (96 atoms): 48 to 577 s each on 16 vCPUs (AMD EPYC).", "r²SCAN+rVV10 single point of a clean slab, with the search for lower states, in the DFT code (96 atoms): 891 s on 16 vCPUs (AMD EPYC).", "r²SCAN+rVV10 states of a free atom in the DFT code (1 atoms): 25 s on 8 vCPUs (AMD EPYC).", "RPBE single point of a clean slab, with the search for lower states, in the DFT code (96 atoms): 519 s on 16 vCPUs (AMD EPYC).", "RPBE states of a free atom in the DFT code (1 atoms): 9 s on 8 vCPUs (AMD EPYC).", "PBEsol single point of a clean slab, with the search for lower states, in the DFT code (96 atoms): 446 s on 16 vCPUs (AMD EPYC).", "PBEsol states of a free atom in the DFT code (1 atoms): 10 s on 8 vCPUs (AMD EPYC)."]}